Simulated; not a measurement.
{"formula": "Cu4Ga3AlSe8", "space_group": "P1", "property": "infrared spectrum", "method": {"name": "r²SCAN, from the harmonic vibrations at Γ and the Born charges", "program": "dft", "known_error": "In our tests of r²SCAN on 200 measured infrared and Raman lines of 41 crystals, half of the frequencies were within 1.6% and nine in ten within 7%, soft ones worst, but no intensity was compared with a measurement."}, "notes": ["By symmetry, the optical modes are 45A, seen in both Raman and infrared spectra.", "Only a few kinds of bond are examined in naming a mode's motion, so it may also stretch others.", "The lines are at their harmonic, transverse frequencies. Stability away from Γ wasn't calculated. Intensities are areas, averaged over directions and for a mole of the formula as it's written. A relative one has the largest as 100. Only the main shares of the kinetic energy are given.", "The remaining notes are on the crystal's structure and ground state.", "r²SCAN puts Cu's and Ag's filled d levels too high, so such a compound's gap is typically 0.6 to 1.1 eV too narrow, and can close."], "caution": "Some of these results are doubtful; see the notes after them.", "values": {"infrared_active_lines": 45, "strongest_line_cm-1": 344, "its_intensity_km_per_mol": 331, "total_intensity_km_per_mol": 2785, "highest_polar_longitudinal_frequency_cm-1": 363, "lines": [{"frequency_cm-1": 58, "symmetry": "A", "relative_intensity": 0, "raman_active": true, "kinetic_energy": "Se 45%, Cu 39%"}, {"frequency_cm-1": 59, "symmetry": "A", "relative_intensity": 0, "raman_active": true, "kinetic_energy": "Cu 46%, Se 45%"}, {"frequency_cm-1": 65, "symmetry": "A", "relative_intensity": 0, "raman_active": true, "kinetic_energy": "Cu 55%, Se 37%"}, {"frequency_cm-1": 65, "symmetry": "A", "relative_intensity": 0, "raman_active": true, "kinetic_energy": "Cu 55%, Se 37%"}, {"frequency_cm-1": 68, "symmetry": "A", "relative_intensity": 0, "raman_active": true, "kinetic_energy": "Cu 60%, Se 36%"}, {"frequency_cm-1": 73, "symmetry": "A", "relative_intensity": 0, "raman_active": true, "kinetic_energy": "Se 44%, Cu 28%, Ga 25%"}, {"frequency_cm-1": 76, "symmetry": "A", "relative_intensity": 0, "raman_active": true, "kinetic_energy": "Cu 44%, Se 38%, Ga 17%"}, {"frequency_cm-1": 84, "symmetry": "A", "relative_intensity": 1, "raman_active": true, "kinetic_energy": "Se 34%, Cu 33%, Ga 33%"}, {"frequency_cm-1": 86, "symmetry": "A", "relative_intensity": 0, "raman_active": true, "kinetic_energy": "Se 38%, Cu 30%, Ga 29%"}, {"frequency_cm-1": 93, "symmetry": "A", "relative_intensity": 0, "raman_active": true, "kinetic_energy": "Cu 51%, Se 29%, Ga 19%"}, {"frequency_cm-1": 96, "symmetry": "A", "relative_intensity": 0, "raman_active": true, "kinetic_energy": "Se 35%, Ga 34%, Cu 31%"}, {"frequency_cm-1": 97, "symmetry": "A", "relative_intensity": 0, "raman_active": true, "kinetic_energy": "Cu 39%, Se 35%, Ga 23%"}, {"frequency_cm-1": 101, "symmetry": "A", "relative_intensity": 0, "raman_active": true, "kinetic_energy": "Se 42%, Cu 27%, Ga 24%"}, {"frequency_cm-1": 102, "symmetry": "A", "relative_intensity": 0, "raman_active": true, "kinetic_energy": "Se 44%, Cu 24%, Ga 24%"}, {"frequency_cm-1": 123, "symmetry": "A", "relative_intensity": 0, "raman_active": true, "kinetic_energy": "Cu 44%, Se 38%, Ga 17%"}, {"frequency_cm-1": 127, "symmetry": "A", "relative_intensity": 0, "raman_active": true, "kinetic_energy": "Se 62%, Ga 17%, Cu 15%"}, {"frequency_cm-1": 153, "symmetry": "A", "relative_intensity": 2, "raman_active": true, "kinetic_energy": "Se 43%, Cu 38%, Ga 18%", "motion": "stretches Cu–Se"}, {"frequency_cm-1": 154, "symmetry": "A", "relative_intensity": 3, "raman_active": true, "kinetic_energy": "Cu 60%, Se 22%, Ga 17%", "motion": "stretches Cu–Se"}, {"frequency_cm-1": 156, "symmetry": "A", "relative_intensity": 6, "raman_active": true, "kinetic_energy": "Cu 56%, Se 31%", "motion": "stretches Cu–Se"}, {"frequency_cm-1": 158, "symmetry": "A", "relative_intensity": 4, "raman_active": true, "kinetic_energy": "Cu 52%, Se 34%", "motion": "stretches Cu–Se"}, {"frequency_cm-1": 177, "symmetry": "A", "relative_intensity": 8, "raman_active": true, "kinetic_energy": "Se 41%, Cu 39%, Ga 18%", "motion": "stretches Cu–Se"}, {"frequency_cm-1": 179, "symmetry": "A", "relative_intensity": 3, "raman_active": true, "kinetic_energy": "Se 66%, Cu 32%", "motion": "stretches Cu–Se"}, {"frequency_cm-1": 179, "symmetry": "A", "relative_intensity": 0, "raman_active": true, "kinetic_energy": "Se 99%", "motion": "stretches Cu–Se"}, {"frequency_cm-1": 183, "symmetry": "A", "relative_intensity": 0, "raman_active": true, "kinetic_energy": "Se 99%"}, {"frequency_cm-1": 186, "symmetry": "A", "relative_intensity": 3, "raman_active": true, "kinetic_energy": "Se 75%, Cu 23%", "motion": "stretches Cu–Se"}, {"frequency_cm-1": 189, "symmetry": "A", "relative_intensity": 8, "raman_active": true, "kinetic_energy": "Se 72%, Cu 26%", "motion": "stretches Cu–Se"}, {"frequency_cm-1": 190, "symmetry": "A", "relative_intensity": 24, "raman_active": true, "kinetic_energy": "Se 65%, Cu 32%", "motion": "stretches Cu–Se"}, {"frequency_cm-1": 191, "symmetry": "A", "relative_intensity": 37, "raman_active": true, "kinetic_energy": "Se 66%, Cu 31%", "motion": "stretches Cu–Se"}, {"frequency_cm-1": 191, "symmetry": "A", "relative_intensity": 19, "raman_active": true, "kinetic_energy": "Se 64%, Cu 35%", "motion": "stretches Cu–Se"}, {"frequency_cm-1": 193, "symmetry": "A", "relative_intensity": 10, "raman_active": true, "kinetic_energy": "Se 63%, Cu 33%", "motion": "stretches Cu–Se"}, {"frequency_cm-1": 196, "symmetry": "A", "relative_intensity": 2, "raman_active": true, "kinetic_energy": "Se 71%, Cu 27%", "motion": "stretches Cu–Se"}, {"frequency_cm-1": 197, "symmetry": "A", "relative_intensity": 0, "raman_active": true, "kinetic_energy": "Se 80%, Cu 19%", "motion": "stretches Cu–Se"}, {"frequency_cm-1": 205, "symmetry": "A", "relative_intensity": 0, "raman_active": true, "kinetic_energy": "Se 98%"}, {"frequency_cm-1": 235, "symmetry": "A", "relative_intensity": 11, "raman_active": true, "kinetic_energy": "Se 52%, Ga 48%"}, {"frequency_cm-1": 238, "symmetry": "A", "relative_intensity": 91, "raman_active": true, "kinetic_energy": "Se 51%, Ga 48%"}, {"frequency_cm-1": 238, "symmetry": "A", "relative_intensity": 85, "raman_active": true, "kinetic_energy": "Se 51%, Ga 49%"}, {"frequency_cm-1": 239, "symmetry": "A", "relative_intensity": 80, "raman_active": true, "kinetic_energy": "Se 52%, Ga 48%"}, {"frequency_cm-1": 241, "symmetry": "A", "relative_intensity": 32, "raman_active": true, "kinetic_energy": "Se 53%, Ga 47%"}, {"frequency_cm-1": 244, "symmetry": "A", "relative_intensity": 50, "raman_active": true, "kinetic_energy": "Ga 51%, Se 49%"}, {"frequency_cm-1": 245, "symmetry": "A", "relative_intensity": 52, "raman_active": true, "kinetic_energy": "Ga 53%, Se 46%"}, {"frequency_cm-1": 249, "symmetry": "A", "relative_intensity": 8, "raman_active": true, "kinetic_energy": "Se 50%, Ga 49%"}, {"frequency_cm-1": 254, "symmetry": "A", "relative_intensity": 21, "raman_active": true, "kinetic_energy": "Ga 56%, Se 43%"}, {"frequency_cm-1": 344, "symmetry": "A", "relative_intensity": 100, "raman_active": true, "kinetic_energy": "Al 81%, Se 18%", "motion": "stretches Al–Se"}, {"frequency_cm-1": 351, "symmetry": "A", "relative_intensity": 89, "raman_active": true, "kinetic_energy": "Al 80%, Se 19%", "motion": "stretches Al–Se"}, {"frequency_cm-1": 355, "symmetry": "A", "relative_intensity": 89, "raman_active": true, "kinetic_energy": "Al 80%, Se 18%", "motion": "stretches Al–Se"}]}, "structure": {"cell": {"a": 5.605, "b": 6.813, "c": 10.452, "alpha": 89.42, "beta": 74.45, "gamma": 65.71}, "sites": [["Cu", "1a", 0, 0, 0], ["Cu", "1a", 0.1232, 0.1251, 0.6245], ["Cu", "1a", 0.4986, 0.4992, 0.4999], ["Cu", "1a", 0.6257, 0.624, 0.1252], ["Ga", "1a", 0.3736, 0.3749, 0.8749], ["Ga", "1a", 0.7487, 0.7499, 0.7501], ["Ga", "1a", 0.8751, 0.8743, 0.3748], ["Al", "1a", 0.2499, 0.2493, 0.2497], ["Se", "1a", 0.0655, 0.812, 0.5624], ["Se", "1a", 0.1893, 0.9377, 0.1865], ["Se", "1a", 0.3076, 0.0626, 0.812], ["Se", "1a", 0.435, 0.1882, 0.4369], ["Se", "1a", 0.5621, 0.3117, 0.0637], ["Se", "1a", 0.688, 0.4356, 0.6857], ["Se", "1a", 0.8131, 0.5594, 0.3124], ["Se", "1a", 0.9346, 0.6895, 0.9395]], "relaxed_in": "r²SCAN", "starting_structure": "a guess, made by putting other elements into another crystal's structure, and relaxing or resizing it with learned potentials"}, "ground_state": {"method": "r²SCAN", "program": "dft", "energy_above_hull_meV_per_atom": 1, "magnetic_order": "none"}, "notes_on_the_results": {"notes": ["The second strongest line, at 238 cm⁻¹, is 91% as strong as the strongest, so a small error could make them change places.", "The Born charges, as means over directions and each element's atoms, are 0.87 for Cu, 2.66 for Ga, 2.56 for Al and −1.75 for Se. A line's dipole needn't follow from the mean Born charges, since their principal values run from −2.62 to −1.12 for Se."]}, "run_times": {"this_property": ["r²SCAN DFPT Γ-point phonons, permittivity and Born charges with their ground state (16 atoms, 126 k-points, further k-points of its own for the field's response): 11 min on 16 vCPUs (AMD EPYC)."]}}